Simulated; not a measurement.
{"series": "Thermal ALD on NiSi₂(111) from NiCl2", "what_changes": "the co-reactant", "about": "These values are gathered from the members' own records, and the series may have further members that aren't given here. A pair of members is compared in the methods that have both. The methods disagree on it if two put it in opposite orders, each by more than any stated margin, and it's otherwise too close to tell if one is within that margin. Signs are counted likewise. A percentage is null where the mean size is within the margin. Agreement between methods doesn't show that they're right.", "quantities": [{"quantity": "the lowest temperature at which the film grows, limited or not, in K", "methods_and_checks": ["Our own mean-field simulations of thermal ALD on one face of the film, every 25 °C from 50 to 650 °C, with rate constants from plane-wave DFT: rev-vdW-DF2's structures and vibrations, and each functional's single points. The model has only the film's own surface and buries free carbon only where a quantity says so, so it can miss the decomposition that ends a real window. It assumes that by-products never return, so that an uphill cycle can run, that a dose of Si or B limits itself, and that just one layer of a compound film can react in a cycle, and mixes freely. It also assumes that H and a co-reactant's own species don't crowd the precursor's, though in DFT's layers they do. Many windows rest on that, so a note gives rev-vdW-DF2's value with shared crowding where it differs. Each cycle has its own list of steps, whose choice can change a carbon-bearing precursor's growth hundreds of times, and decide whether there is any. A full layer can jam, since a step's products need their whole size in it, which can give a false lack of growth. Growth counts as the film's where it's near its composition, the precursor doesn't go on depositing with its residues, and no one foreign solid stays favoured, with over one atom a nm² of its foreign elements on the face, through all the doses (in unlimited growth, the precursor's) of the last cycle, or of most of the last ones where they swing. One usually is after some dose, so a real film may be impure. Growth doesn't count as self-limited where a longer dose of the precursor, or of a co-reactant with Al or Zn, was found to raise the deposit steeply, to several layers. All four functionals put every checked deposition from a halide, a carbonyl or RuO4 too far uphill, by about half of its enthalpy's mean size, so a lack of growth, or etching, may be false even where they agree. This model missed our pass mark against published processes (70% of each outcome right, and temperatures within 50 K, better than guessing their median and 75% in order). So did an earlier version, whose cases guided its changes. It ran at its own doses, on flat faces, and is fitted to no case, but wasn't built blind to any. Growth counted, self-limited or not, at any temperature that the paper tried, unless one foreign solid stayed favoured. The figures are rev-vdW-DF2's. Its new cases are too few for a pass. Of 6 processes that grew the metal, it grew it in 3, but all of those are just old cases with one more dose. In 6 that grew an oxide or a nitride, it grew no metal, but nothing else either. For 7 precursors, its temperatures of decomposition were a mean 219 K from the published ones (42% of the absolute temperature; +162 K with its sign), or 120 K (23%; +40 K) if their carbon can become graphite, against 85 K for guessing their median. Many of the published ones are only upper bounds, and one is disputed. On the old cases, which are no test of the changes, it grew the metal in 19 of the 24 that did (RPBE in 4, and rev-vdW-DF2 in 2 if every adsorbate crowds every other), and wrongly in 3 of the 11 that didn't. It was off by 78 K (16%; +58 K) in 18 lowest reported temperatures of growth, against 47 K for guessing, and by 267 K (50%; +255 K) in 8 of decomposition, or 126 K (24%; +37 K) with graphite, against 86 K. Temperatures outside 50 to 650 °C count as those ends, and without graphite 9 of the 15 precursors didn't decompose below 650 °C. Most of the processes that grew the metal burn the ligands of Ru, Rh or Ir, and none confirms the model's growth from a chloride, or of a silicide or an aluminide. The model also missed our pass mark on published processes for Co, Cu, Ni, Pt, W and four nitrides, with no silicide or aluminide among them. They were listed beforehand, but the model was then changed after runs on closely related cycles, and a few weren't calculated. In rev-vdW-DF2 it grew the metal in 13 of 15 that did (7 if every adsorbate crowds every other, and 4 in RPBE), though two of those were only a Cu precursor's own decomposition. The count stayed at 13 until more of nitrogen's steps were added, which made it 14, but that came after these results had been seen, so the gain is no test. It grew the metal in just 2 of 12 more that had been set aside as poorer tests. It grew a conducting nitride in 2 of 10 that did, and only from 450 °C. Of 28 that gave an oxide, another nitride or nothing, it wrongly grew the conductor in 11 (4 with that crowding), and nothing in 14. With O₂ or O₃ as the only co-reactant, all 12 processes of Co, Cu, Ni and W really gave oxides, but it gave the metal in 7. It was off by a mean 122 K (23% of the absolute temperature; +89 K with its sign) in 11 lowest reported temperatures of growth, most of all on the nitrides, against 79 K for guessing their median. In 11 temperatures of decomposition, many only bounds and none on Cu or Ni, it was off by 264 K (51%; +264 K), or 135 K (26%; +84 K) with graphite, against 66 K. Those figures count as 650 °C the 2 that didn't grow below that, and the 7 that didn't decompose (1 with graphite)."], "members": [{"member": "Si2Cl6 and then H2", "note": "None up to 923 K in rev-vdW-DF2, r²SCAN+rVV10, optB88-vdW and RPBE. For this halide the functionals may err downhill. rev-vdW-DF2's enthalpy of NiCl2(g) → Ni(s) + Cl2(g) at 25 °C is 0.29 eV, 63% under CCSD(T)'s 0.78 (which uses the metal's measured sublimation), and optB88-vdW's is near it. So their growth, above all by the precursor alone, may be false or begin too cold. Any metal from the precursor by itself grows at this compound face's rates, though it would soon cover the face, so such growth may be false. In rev-vdW-DF2 NiCl2's dose is over 10,000 times its vapour pressure at 50 to 275 °C, so it would probably just condense there. The model doesn't let it, so any growth there may be false. Near or below the simulated amounts of Ni* and Cl*, DFT's layers rebuild the face or react, so their saturation is unsure, and a real face may go on reacting."}, {"member": "Si2H6", "note": "None up to 923 K in RPBE. With shared crowding, none. For this halide the functionals may err downhill. rev-vdW-DF2's enthalpy of NiCl2(g) → Ni(s) + Cl2(g) at 25 °C is 0.29 eV, 63% under CCSD(T)'s 0.78 (which uses the metal's measured sublimation), and optB88-vdW's is near it. So their growth, above all by the precursor alone, may be false or begin too cold. Any metal from the precursor by itself grows at this compound face's rates, though it would soon cover the face, so such growth may be false. In rev-vdW-DF2 NiCl2's dose is over 10,000 times its vapour pressure at 50 to 275 °C, so it would probably just condense there. The model doesn't let it, so any growth there may be false. Near or below the simulated amounts of Ni* and Cl*, DFT's layers rebuild the face or react, so their saturation is unsure, and a real face may go on reacting.", "rev-vdW-DF2": 448.0, "optB88-vdW": 448.0}, {"member": "Si3H8", "note": "None up to 923 K in RPBE. With shared crowding, none. For this halide the functionals may err downhill. rev-vdW-DF2's enthalpy of NiCl2(g) → Ni(s) + Cl2(g) at 25 °C is 0.29 eV, 63% under CCSD(T)'s 0.78 (which uses the metal's measured sublimation), and optB88-vdW's is near it. So their growth, above all by the precursor alone, may be false or begin too cold. Any metal from the precursor by itself grows at this compound face's rates, though it would soon cover the face, so such growth may be false. In rev-vdW-DF2 NiCl2's dose is over 10,000 times its vapour pressure at 50 to 275 °C, so it would probably just condense there. The model doesn't let it, so any growth there may be false. Near or below the simulated amounts of Ni* and Cl*, DFT's layers rebuild the face or react, so their saturation is unsure, and a real face may go on reacting.", "rev-vdW-DF2": 398.0, "optB88-vdW": 448.0}, {"member": "SiCl4 and then H2", "note": "None up to 923 K in rev-vdW-DF2, r²SCAN+rVV10, optB88-vdW and RPBE. For this halide the functionals may err downhill. rev-vdW-DF2's enthalpy of NiCl2(g) → Ni(s) + Cl2(g) at 25 °C is 0.29 eV, 63% under CCSD(T)'s 0.78 (which uses the metal's measured sublimation), and optB88-vdW's is near it. So their growth, above all by the precursor alone, may be false or begin too cold. Any metal from the precursor by itself grows at this compound face's rates, though it would soon cover the face, so such growth may be false. In rev-vdW-DF2 NiCl2's dose is over 10,000 times its vapour pressure at 50 to 275 °C, so it would probably just condense there. The model doesn't let it, so any growth there may be false. Near or below the simulated amounts of Ni* and Cl*, DFT's layers rebuild the face or react, so their saturation is unsure, and a real face may go on reacting."}, {"member": "SiH2Cl2", "note": "None up to 923 K in RPBE. With shared crowding, none. For this halide the functionals may err downhill. rev-vdW-DF2's enthalpy of NiCl2(g) → Ni(s) + Cl2(g) at 25 °C is 0.29 eV, 63% under CCSD(T)'s 0.78 (which uses the metal's measured sublimation), and optB88-vdW's is near it. So their growth, above all by the precursor alone, may be false or begin too cold. Any metal from the precursor by itself grows at this compound face's rates, though it would soon cover the face, so such growth may be false. In rev-vdW-DF2 NiCl2's dose is over 10,000 times its vapour pressure at 50 to 275 °C, so it would probably just condense there. The model doesn't let it, so any growth there may be false. Whether the film grows up to 400 °C in rev-vdW-DF2 is reversed if a metal atom can join or leave the film with one halogen, as at a kink. In rev-vdW-DF2 at 275 to 400 °C a dose converts or removes nearly all of the main solid in the one layer within reach, so with a deeper reach it might go on. Near or below the simulated amounts of Ni* and Cl*, DFT's layers rebuild the face or react, so their saturation is unsure, and a real face may go on reacting.", "rev-vdW-DF2": 673.0, "r²SCAN+rVV10": 698.0, "optB88-vdW": 723.0}, {"member": "SiH2I2", "note": "None up to 923 K in RPBE. With shared crowding, none. For this halide the functionals may err downhill. rev-vdW-DF2's enthalpy of NiCl2(g) → Ni(s) + Cl2(g) at 25 °C is 0.29 eV, 63% under CCSD(T)'s 0.78 (which uses the metal's measured sublimation), and optB88-vdW's is near it. So their growth, above all by the precursor alone, may be false or begin too cold. Any metal from the precursor by itself grows at this compound face's rates, though it would soon cover the face, so such growth may be false. In rev-vdW-DF2 NiCl2's dose is over 10,000 times its vapour pressure at 50 to 275 °C, so it would probably just condense there. The model doesn't let it, so any growth there may be false. Growth counts as self-limited at 450 °C in optB88-vdW, though it's unlimited at a lower temperature. Only thresholds tell the two apart, so it may still rise in step with the dose. At 575 °C in r²SCAN+rVV10; 550 °C in optB88-vdW the cycles don't settle, but swing, and their mean is given. Such swings need the model's uniform layer, and may not be real. Near or below the simulated amounts of Ni* and Cl*, DFT's layers rebuild the face or react, so their saturation is unsure, and a real face may go on reacting.", "rev-vdW-DF2": 898.0, "r²SCAN+rVV10": 848.0, "optB88-vdW": 823.0}, {"member": "SiH3CH3", "note": "None up to 923 K in optB88-vdW and RPBE. With shared crowding, none. For this halide the functionals may err downhill. rev-vdW-DF2's enthalpy of NiCl2(g) → Ni(s) + Cl2(g) at 25 °C is 0.29 eV, 63% under CCSD(T)'s 0.78 (which uses the metal's measured sublimation), and optB88-vdW's is near it. So their growth, above all by the precursor alone, may be false or begin too cold. Any metal from the precursor by itself grows at this compound face's rates, though it would soon cover the face, so such growth may be false. In rev-vdW-DF2 NiCl2's dose is over 10,000 times its vapour pressure at 50 to 275 °C, so it would probably just condense there. The model doesn't let it, so any growth there may be false. A functional was run so long at one temperature at most, so growth may start late at others too. In rev-vdW-DF2 at 275 to 400 °C a dose converts or removes nearly all of the main solid in the one layer within reach, so with a deeper reach it might go on. Near or below the simulated amounts of Ni* and Cl*, DFT's layers rebuild the face or react, so their saturation is unsure, and a real face may go on reacting.", "rev-vdW-DF2": 898.0, "r²SCAN+rVV10": 648.0}, {"member": "SiH3Cl", "note": "None up to 923 K in RPBE. With shared crowding, none. At 300 °C rev-vdW-DF2 favours solid NiCl2 after NiCl2, by 0.07 eV an atom. The model keeps such atoms on top, for another dose to remove, so a real film may be less pure, or that solid. For this halide the functionals may err downhill. rev-vdW-DF2's enthalpy of NiCl2(g) → Ni(s) + Cl2(g) at 25 °C is 0.29 eV, 63% under CCSD(T)'s 0.78 (which uses the metal's measured sublimation), and optB88-vdW's is near it. So their growth, above all by the precursor alone, may be false or begin too cold. Any metal from the precursor by itself grows at this compound face's rates, though it would soon cover the face, so such growth may be false. In rev-vdW-DF2 NiCl2's dose is over 10,000 times its vapour pressure at 50 to 275 °C, so it would probably just condense there. The model doesn't let it, so any growth there may be false. Near or below the simulated amounts of Ni* and Cl*, DFT's layers rebuild the face or react, so their saturation is unsure, and a real face may go on reacting.", "r²SCAN+rVV10": 598.0}, {"member": "SiH3N(CH3)2", "note": "None up to 923 K in RPBE. For this halide the functionals may err downhill. rev-vdW-DF2's enthalpy of NiCl2(g) → Ni(s) + Cl2(g) at 25 °C is 0.29 eV, 63% under CCSD(T)'s 0.78 (which uses the metal's measured sublimation), and optB88-vdW's is near it. So their growth, above all by the precursor alone, may be false or begin too cold. Any metal from the precursor by itself grows at this compound face's rates, though it would soon cover the face, so such growth may be false. In rev-vdW-DF2 NiCl2's dose is over 10,000 times its vapour pressure at 50 to 275 °C, so it would probably just condense there. The model doesn't let it, so any growth there may be false. Near or below the simulated amounts of Ni* and Cl*, DFT's layers rebuild the face or react, so their saturation is unsure, and a real face may go on reacting.", "r²SCAN+rVV10": 473.0, "optB88-vdW": 448.0}, {"member": "SiH4", "note": "None up to 923 K in RPBE. With shared crowding, none. For this halide the functionals may err downhill. rev-vdW-DF2's enthalpy of NiCl2(g) → Ni(s) + Cl2(g) at 25 °C is 0.29 eV, 63% under CCSD(T)'s 0.78 (which uses the metal's measured sublimation), and optB88-vdW's is near it. So their growth, above all by the precursor alone, may be false or begin too cold. Any metal from the precursor by itself grows at this compound face's rates, though it would soon cover the face, so such growth may be false. In rev-vdW-DF2 NiCl2's dose is over 10,000 times its vapour pressure at 50 to 275 °C, so it would probably just condense there. The model doesn't let it, so any growth there may be false. A functional was run so long at one temperature at most, so growth may start late at others too. In rev-vdW-DF2 at 275 to 400 °C a dose converts or removes nearly all of the main solid in the one layer within reach, so with a deeper reach it might go on. Near or below the simulated amounts of Ni* and Cl*, DFT's layers rebuild the face or react, so their saturation is unsure, and a real face may go on reacting.", "rev-vdW-DF2": 848.0, "r²SCAN+rVV10": 673.0, "optB88-vdW": 873.0}, {"member": "SiH4 and then H2", "note": "None up to 923 K in RPBE. With shared crowding, none. For this halide the functionals may err downhill. rev-vdW-DF2's enthalpy of NiCl2(g) → Ni(s) + Cl2(g) at 25 °C is 0.29 eV, 63% under CCSD(T)'s 0.78 (which uses the metal's measured sublimation), and optB88-vdW's is near it. So their growth, above all by the precursor alone, may be false or begin too cold. Any metal from the precursor by itself grows at this compound face's rates, though it would soon cover the face, so such growth may be false. In rev-vdW-DF2 NiCl2's dose is over 10,000 times its vapour pressure at 50 to 275 °C, so it would probably just condense there. The model doesn't let it, so any growth there may be false. In rev-vdW-DF2 at 325 to 400 °C a dose converts or removes nearly all of the main solid in the one layer within reach, so with a deeper reach it might go on. Near or below the simulated amounts of Ni* and Cl*, DFT's layers rebuild the face or react, so their saturation is unsure, and a real face may go on reacting.", "rev-vdW-DF2": 848.0, "r²SCAN+rVV10": 673.0, "optB88-vdW": 873.0}, {"member": "SiHCl3 and then H2", "note": "None up to 923 K in rev-vdW-DF2, r²SCAN+rVV10, optB88-vdW and RPBE. For this halide the functionals may err downhill. rev-vdW-DF2's enthalpy of NiCl2(g) → Ni(s) + Cl2(g) at 25 °C is 0.29 eV, 63% under CCSD(T)'s 0.78 (which uses the metal's measured sublimation), and optB88-vdW's is near it. So their growth, above all by the precursor alone, may be false or begin too cold. Any metal from the precursor by itself grows at this compound face's rates, though it would soon cover the face, so such growth may be false. In rev-vdW-DF2 NiCl2's dose is over 10,000 times its vapour pressure at 50 to 275 °C, so it would probably just condense there. The model doesn't let it, so any growth there may be false. A functional was run so long at one temperature at most, so growth may start late at others too. In rev-vdW-DF2 at 275 to 400 °C a dose converts or removes nearly all of the main solid in the one layer within reach, so with a deeper reach it might go on. Near or below the simulated amounts of Ni* and Cl*, DFT's layers rebuild the face or react, so their saturation is unsure, and a real face may go on reacting."}]}, {"quantity": "the width of the film's window of self-limited growth up to 400 °C, in K (25 for each temperature in it)", "methods_and_checks": ["Our own mean-field simulations of thermal ALD on one face of the film, every 25 °C from 50 to 650 °C, with rate constants from plane-wave DFT: rev-vdW-DF2's structures and vibrations, and each functional's single points. The model has only the film's own surface and buries free carbon only where a quantity says so, so it can miss the decomposition that ends a real window. It assumes that by-products never return, so that an uphill cycle can run, that a dose of Si or B limits itself, and that just one layer of a compound film can react in a cycle, and mixes freely. It also assumes that H and a co-reactant's own species don't crowd the precursor's, though in DFT's layers they do. Many windows rest on that, so a note gives rev-vdW-DF2's value with shared crowding where it differs. Each cycle has its own list of steps, whose choice can change a carbon-bearing precursor's growth hundreds of times, and decide whether there is any. A full layer can jam, since a step's products need their whole size in it, which can give a false lack of growth. Growth counts as the film's where it's near its composition, the precursor doesn't go on depositing with its residues, and no one foreign solid stays favoured, with over one atom a nm² of its foreign elements on the face, through all the doses (in unlimited growth, the precursor's) of the last cycle, or of most of the last ones where they swing. One usually is after some dose, so a real film may be impure. Growth doesn't count as self-limited where a longer dose of the precursor, or of a co-reactant with Al or Zn, was found to raise the deposit steeply, to several layers. All four functionals put every checked deposition from a halide, a carbonyl or RuO4 too far uphill, by about half of its enthalpy's mean size, so a lack of growth, or etching, may be false even where they agree. This model missed our pass mark against published processes (70% of each outcome right, and temperatures within 50 K, better than guessing their median and 75% in order). So did an earlier version, whose cases guided its changes. It ran at its own doses, on flat faces, and is fitted to no case, but wasn't built blind to any. Growth counted, self-limited or not, at any temperature that the paper tried, unless one foreign solid stayed favoured. The figures are rev-vdW-DF2's. Its new cases are too few for a pass. Of 6 processes that grew the metal, it grew it in 3, but all of those are just old cases with one more dose. In 6 that grew an oxide or a nitride, it grew no metal, but nothing else either. For 7 precursors, its temperatures of decomposition were a mean 219 K from the published ones (42% of the absolute temperature; +162 K with its sign), or 120 K (23%; +40 K) if their carbon can become graphite, against 85 K for guessing their median. Many of the published ones are only upper bounds, and one is disputed. On the old cases, which are no test of the changes, it grew the metal in 19 of the 24 that did (RPBE in 4, and rev-vdW-DF2 in 2 if every adsorbate crowds every other), and wrongly in 3 of the 11 that didn't. It was off by 78 K (16%; +58 K) in 18 lowest reported temperatures of growth, against 47 K for guessing, and by 267 K (50%; +255 K) in 8 of decomposition, or 126 K (24%; +37 K) with graphite, against 86 K. Temperatures outside 50 to 650 °C count as those ends, and without graphite 9 of the 15 precursors didn't decompose below 650 °C. Most of the processes that grew the metal burn the ligands of Ru, Rh or Ir, and none confirms the model's growth from a chloride, or of a silicide or an aluminide. The model also missed our pass mark on published processes for Co, Cu, Ni, Pt, W and four nitrides, with no silicide or aluminide among them. They were listed beforehand, but the model was then changed after runs on closely related cycles, and a few weren't calculated. In rev-vdW-DF2 it grew the metal in 13 of 15 that did (7 if every adsorbate crowds every other, and 4 in RPBE), though two of those were only a Cu precursor's own decomposition. The count stayed at 13 until more of nitrogen's steps were added, which made it 14, but that came after these results had been seen, so the gain is no test. It grew the metal in just 2 of 12 more that had been set aside as poorer tests. It grew a conducting nitride in 2 of 10 that did, and only from 450 °C. Of 28 that gave an oxide, another nitride or nothing, it wrongly grew the conductor in 11 (4 with that crowding), and nothing in 14. With O₂ or O₃ as the only co-reactant, all 12 processes of Co, Cu, Ni and W really gave oxides, but it gave the metal in 7. It was off by a mean 122 K (23% of the absolute temperature; +89 K with its sign) in 11 lowest reported temperatures of growth, most of all on the nitrides, against 79 K for guessing their median. In 11 temperatures of decomposition, many only bounds and none on Cu or Ni, it was off by 264 K (51%; +264 K), or 135 K (26%; +84 K) with graphite, against 66 K. Those figures count as 650 °C the 2 that didn't grow below that, and the 7 that didn't decompose (1 with graphite)."], "members": [{"member": "Si2Cl6 and then H2", "note": "For this halide the functionals may err downhill. rev-vdW-DF2's enthalpy of NiCl2(g) → Ni(s) + Cl2(g) at 25 °C is 0.29 eV, 63% under CCSD(T)'s 0.78 (which uses the metal's measured sublimation), and optB88-vdW's is near it. So their growth, above all by the precursor alone, may be false or begin too cold. Any metal from the precursor by itself grows at this compound face's rates, though it would soon cover the face, so such growth may be false. In rev-vdW-DF2 NiCl2's dose is over 10,000 times its vapour pressure at 50 to 275 °C, so it would probably just condense there. The model doesn't let it, so any growth there may be false. Near or below the simulated amounts of Ni* and Cl*, DFT's layers rebuild the face or react, so their saturation is unsure, and a real face may go on reacting.", "rev-vdW-DF2": 0.0, "r²SCAN+rVV10": 0.0, "optB88-vdW": 0.0, "RPBE": 0.0}, {"member": "Si2H6", "note": "With shared crowding, 0 K. For this halide the functionals may err downhill. rev-vdW-DF2's enthalpy of NiCl2(g) → Ni(s) + Cl2(g) at 25 °C is 0.29 eV, 63% under CCSD(T)'s 0.78 (which uses the metal's measured sublimation), and optB88-vdW's is near it. So their growth, above all by the precursor alone, may be false or begin too cold. Any metal from the precursor by itself grows at this compound face's rates, though it would soon cover the face, so such growth may be false. In rev-vdW-DF2 NiCl2's dose is over 10,000 times its vapour pressure at 50 to 275 °C, so it would probably just condense there. The model doesn't let it, so any growth there may be false. Near or below the simulated amounts of Ni* and Cl*, DFT's layers rebuild the face or react, so their saturation is unsure, and a real face may go on reacting.", "RPBE": 0.0}, {"member": "Si3H8", "note": "With shared crowding, 0 K. For this halide the functionals may err downhill. rev-vdW-DF2's enthalpy of NiCl2(g) → Ni(s) + Cl2(g) at 25 °C is 0.29 eV, 63% under CCSD(T)'s 0.78 (which uses the metal's measured sublimation), and optB88-vdW's is near it. So their growth, above all by the precursor alone, may be false or begin too cold. Any metal from the precursor by itself grows at this compound face's rates, though it would soon cover the face, so such growth may be false. In rev-vdW-DF2 NiCl2's dose is over 10,000 times its vapour pressure at 50 to 275 °C, so it would probably just condense there. The model doesn't let it, so any growth there may be false. Near or below the simulated amounts of Ni* and Cl*, DFT's layers rebuild the face or react, so their saturation is unsure, and a real face may go on reacting.", "RPBE": 0.0}, {"member": "SiCl4 and then H2", "note": "For this halide the functionals may err downhill. rev-vdW-DF2's enthalpy of NiCl2(g) → Ni(s) + Cl2(g) at 25 °C is 0.29 eV, 63% under CCSD(T)'s 0.78 (which uses the metal's measured sublimation), and optB88-vdW's is near it. So their growth, above all by the precursor alone, may be false or begin too cold. Any metal from the precursor by itself grows at this compound face's rates, though it would soon cover the face, so such growth may be false. In rev-vdW-DF2 NiCl2's dose is over 10,000 times its vapour pressure at 50 to 275 °C, so it would probably just condense there. The model doesn't let it, so any growth there may be false. Near or below the simulated amounts of Ni* and Cl*, DFT's layers rebuild the face or react, so their saturation is unsure, and a real face may go on reacting.", "rev-vdW-DF2": 0.0, "r²SCAN+rVV10": 0.0, "optB88-vdW": 0.0, "RPBE": 0.0}, {"member": "SiH2Cl2", "note": "For this halide the functionals may err downhill. rev-vdW-DF2's enthalpy of NiCl2(g) → Ni(s) + Cl2(g) at 25 °C is 0.29 eV, 63% under CCSD(T)'s 0.78 (which uses the metal's measured sublimation), and optB88-vdW's is near it. So their growth, above all by the precursor alone, may be false or begin too cold. Any metal from the precursor by itself grows at this compound face's rates, though it would soon cover the face, so such growth may be false. In rev-vdW-DF2 NiCl2's dose is over 10,000 times its vapour pressure at 50 to 275 °C, so it would probably just condense there. The model doesn't let it, so any growth there may be false. Whether the film grows up to 400 °C in rev-vdW-DF2 is reversed if a metal atom can join or leave the film with one halogen, as at a kink. In rev-vdW-DF2 at 275 to 400 °C a dose converts or removes nearly all of the main solid in the one layer within reach, so with a deeper reach it might go on. Near or below the simulated amounts of Ni* and Cl*, DFT's layers rebuild the face or react, so their saturation is unsure, and a real face may go on reacting.", "rev-vdW-DF2": 0.0, "r²SCAN+rVV10": 0.0, "optB88-vdW": 0.0, "RPBE": 0.0}, {"member": "SiH2I2", "note": "For this halide the functionals may err downhill. rev-vdW-DF2's enthalpy of NiCl2(g) → Ni(s) + Cl2(g) at 25 °C is 0.29 eV, 63% under CCSD(T)'s 0.78 (which uses the metal's measured sublimation), and optB88-vdW's is near it. So their growth, above all by the precursor alone, may be false or begin too cold. Any metal from the precursor by itself grows at this compound face's rates, though it would soon cover the face, so such growth may be false. In rev-vdW-DF2 NiCl2's dose is over 10,000 times its vapour pressure at 50 to 275 °C, so it would probably just condense there. The model doesn't let it, so any growth there may be false. Growth counts as self-limited at 450 °C in optB88-vdW, though it's unlimited at a lower temperature. Only thresholds tell the two apart, so it may still rise in step with the dose. At 575 °C in r²SCAN+rVV10; 550 °C in optB88-vdW the cycles don't settle, but swing, and their mean is given. Such swings need the model's uniform layer, and may not be real. Near or below the simulated amounts of Ni* and Cl*, DFT's layers rebuild the face or react, so their saturation is unsure, and a real face may go on reacting.", "rev-vdW-DF2": 0.0, "r²SCAN+rVV10": 0.0, "optB88-vdW": 0.0, "RPBE": 0.0}, {"member": "SiH3CH3", "note": "For this halide the functionals may err downhill. rev-vdW-DF2's enthalpy of NiCl2(g) → Ni(s) + Cl2(g) at 25 °C is 0.29 eV, 63% under CCSD(T)'s 0.78 (which uses the metal's measured sublimation), and optB88-vdW's is near it. So their growth, above all by the precursor alone, may be false or begin too cold. Any metal from the precursor by itself grows at this compound face's rates, though it would soon cover the face, so such growth may be false. In rev-vdW-DF2 NiCl2's dose is over 10,000 times its vapour pressure at 50 to 275 °C, so it would probably just condense there. The model doesn't let it, so any growth there may be false. A functional was run so long at one temperature at most, so growth may start late at others too. In rev-vdW-DF2 at 275 to 400 °C a dose converts or removes nearly all of the main solid in the one layer within reach, so with a deeper reach it might go on. Near or below the simulated amounts of Ni* and Cl*, DFT's layers rebuild the face or react, so their saturation is unsure, and a real face may go on reacting.", "rev-vdW-DF2": 0.0, "r²SCAN+rVV10": 50.0, "optB88-vdW": 0.0, "RPBE": 0.0}, {"member": "SiH3Cl", "note": "With shared crowding, 0 K. At 300 °C rev-vdW-DF2 favours solid NiCl2 after NiCl2, by 0.07 eV an atom. The model keeps such atoms on top, for another dose to remove, so a real film may be less pure, or that solid. For this halide the functionals may err downhill. rev-vdW-DF2's enthalpy of NiCl2(g) → Ni(s) + Cl2(g) at 25 °C is 0.29 eV, 63% under CCSD(T)'s 0.78 (which uses the metal's measured sublimation), and optB88-vdW's is near it. So their growth, above all by the precursor alone, may be false or begin too cold. Any metal from the precursor by itself grows at this compound face's rates, though it would soon cover the face, so such growth may be false. In rev-vdW-DF2 NiCl2's dose is over 10,000 times its vapour pressure at 50 to 275 °C, so it would probably just condense there. The model doesn't let it, so any growth there may be false. Near or below the simulated amounts of Ni* and Cl*, DFT's layers rebuild the face or react, so their saturation is unsure, and a real face may go on reacting.", "RPBE": 0.0}, {"member": "SiH3N(CH3)2", "note": "With shared crowding, 75 K. For this halide the functionals may err downhill. rev-vdW-DF2's enthalpy of NiCl2(g) → Ni(s) + Cl2(g) at 25 °C is 0.29 eV, 63% under CCSD(T)'s 0.78 (which uses the metal's measured sublimation), and optB88-vdW's is near it. So their growth, above all by the precursor alone, may be false or begin too cold. Any metal from the precursor by itself grows at this compound face's rates, though it would soon cover the face, so such growth may be false. In rev-vdW-DF2 NiCl2's dose is over 10,000 times its vapour pressure at 50 to 275 °C, so it would probably just condense there. The model doesn't let it, so any growth there may be false. Near or below the simulated amounts of Ni* and Cl*, DFT's layers rebuild the face or react, so their saturation is unsure, and a real face may go on reacting.", "RPBE": 0.0}, {"member": "SiH4", "note": "For this halide the functionals may err downhill. rev-vdW-DF2's enthalpy of NiCl2(g) → Ni(s) + Cl2(g) at 25 °C is 0.29 eV, 63% under CCSD(T)'s 0.78 (which uses the metal's measured sublimation), and optB88-vdW's is near it. So their growth, above all by the precursor alone, may be false or begin too cold. Any metal from the precursor by itself grows at this compound face's rates, though it would soon cover the face, so such growth may be false. In rev-vdW-DF2 NiCl2's dose is over 10,000 times its vapour pressure at 50 to 275 °C, so it would probably just condense there. The model doesn't let it, so any growth there may be false. A functional was run so long at one temperature at most, so growth may start late at others too. In rev-vdW-DF2 at 275 to 400 °C a dose converts or removes nearly all of the main solid in the one layer within reach, so with a deeper reach it might go on. Near or below the simulated amounts of Ni* and Cl*, DFT's layers rebuild the face or react, so their saturation is unsure, and a real face may go on reacting.", "rev-vdW-DF2": 0.0, "r²SCAN+rVV10": 25.0, "optB88-vdW": 0.0, "RPBE": 0.0}, {"member": "SiH4 and then H2", "note": "For this halide the functionals may err downhill. rev-vdW-DF2's enthalpy of NiCl2(g) → Ni(s) + Cl2(g) at 25 °C is 0.29 eV, 63% under CCSD(T)'s 0.78 (which uses the metal's measured sublimation), and optB88-vdW's is near it. So their growth, above all by the precursor alone, may be false or begin too cold. Any metal from the precursor by itself grows at this compound face's rates, though it would soon cover the face, so such growth may be false. In rev-vdW-DF2 NiCl2's dose is over 10,000 times its vapour pressure at 50 to 275 °C, so it would probably just condense there. The model doesn't let it, so any growth there may be false. In rev-vdW-DF2 at 325 to 400 °C a dose converts or removes nearly all of the main solid in the one layer within reach, so with a deeper reach it might go on. Near or below the simulated amounts of Ni* and Cl*, DFT's layers rebuild the face or react, so their saturation is unsure, and a real face may go on reacting.", "rev-vdW-DF2": 0.0, "r²SCAN+rVV10": 25.0, "optB88-vdW": 0.0, "RPBE": 0.0}, {"member": "SiHCl3 and then H2", "note": "For this halide the functionals may err downhill. rev-vdW-DF2's enthalpy of NiCl2(g) → Ni(s) + Cl2(g) at 25 °C is 0.29 eV, 63% under CCSD(T)'s 0.78 (which uses the metal's measured sublimation), and optB88-vdW's is near it. So their growth, above all by the precursor alone, may be false or begin too cold. Any metal from the precursor by itself grows at this compound face's rates, though it would soon cover the face, so such growth may be false. In rev-vdW-DF2 NiCl2's dose is over 10,000 times its vapour pressure at 50 to 275 °C, so it would probably just condense there. The model doesn't let it, so any growth there may be false. A functional was run so long at one temperature at most, so growth may start late at others too. In rev-vdW-DF2 at 275 to 400 °C a dose converts or removes nearly all of the main solid in the one layer within reach, so with a deeper reach it might go on. Near or below the simulated amounts of Ni* and Cl*, DFT's layers rebuild the face or react, so their saturation is unsure, and a real face may go on reacting.", "rev-vdW-DF2": 0.0, "r²SCAN+rVV10": 0.0, "optB88-vdW": 0.0, "RPBE": 0.0}]}]}